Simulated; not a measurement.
{"formula": "Sc3Ni2Sn4", "space_group": "C2/m", "property": "Bader charges", "method": {"name": "r²SCAN, with Bader's analysis of the density", "program": "our DFT code", "known_error": "In our tests on over 100 crystals, our DFT code's and VASP's mean charges of an element differed by 0.01 e in the median, and by about 0.3 e at most, in perchlorates, where our DFT code's match a calculation with all the electrons."}, "notes": ["Sites are numbered by element in the order of the structure's list, and are given only where an element's atoms differ by 0.05 e or more.", "A Bader charge is not an oxidation state: in a salt it's usually smaller, and in an alloy it also counts how the atoms share the space.", "Our own script averages the atoms' charges, and gives any maximum of the density on a bond between two like atoms of a non-metal or metalloid to those atoms.", "Electrons between the atoms, as in an electride, count as an atom's unless the density has a maximum there.", "The values leave out spin–orbit coupling."], "values": {"mean_charges_e": {"Sc": 1.49, "Ni": -0.65, "Sn": -0.79}, "charges_of_unlike_sites_e": {"Sc1": 1.44, "Sc2": 1.52, "Sn1": -0.68, "Sn2": -0.91}, "mean_basin_volumes_Å3": {"Sc": 12.6, "Ni": 15.5, "Sn": 28.6}}, "structure": {"cell": {"a": 10.972, "b": 4.237, "c": 8.202, "beta": 106}, "sites": [["Sc", "2a", 0, 0, 0], ["Sc", "4i", 0.3655, 0, 0.3186], ["Ni", "4i", 0.2925, 0, 0.6025], ["Sn", "4i", 0.0774, 0, 0.378], ["Sn", "4i", 0.302, 0, 0.9162]], "relaxed_in": "r²SCAN", "starting_structure": "a guess, made by putting other elements into a known structure and scaling its cell"}, "ground_state": {"method": "r²SCAN", "program": "our DFT code", "energy_above_hull_meV_per_atom": 40, "magnetic_order": "none"}, "run_times": {"this_property": ["Our DFT code, r²SCAN single point with Bader charges (9 atoms, 480 k-points): 15 s on 16 vCPUs (AMD EPYC)."]}}